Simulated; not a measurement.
{"material": "P6/mmm TaB₂(10-12) on P4₂/mnm ZnF₂(100)", "family": "metals on semiconductors and insulators", "design": {"substrate": "ZnF2", "film": "TaB2", "fit": 1}, "method": "One abrupt interface between two stoichiometric slabs in vacuum, at 0 K, with the film strained to the substrate. Each crystal was relaxed beforehand in r²SCAN+rVV10 in VASP. The learned potential PET-MAD ranked its faces and endings, and with D3 chose the arrangement, and but for a ferromagnet set the film's thinning and inner displacements and each slab's far face, which DFT holds as they are. r²SCAN+rVV10 in our DFT code (PAW, 480 eV, dipole correction) relaxed up to 6 Å on each side of the interface, and the same atoms of each slab alone, for up to three pairs of endings. The values are those of the pair with the highest work of separation less what its two cuts cost in the potential. Band edges are those of the unstrained bulk crystals in HSE06, plus any spin–orbit shift from r²SCAN in VASP, lined up by the atoms' potentials in each slab's middle, and followed to the interface along any field there.", "check_against_measurements": {"summary": "The barriers were compared with published measurements on 249 pairs, whatever face was measured and with a pair's two barriers related by its measured gap, and were 0.45 eV off for electrons and 0.53 for holes (root mean square), with the largest misses on wide gaps. Their differences between two substrates under one metal beat predicting none, though for electrons only narrowly without the gaps of over 5 eV, but those between two metals on one substrate didn't: they were 0.44 eV off against 0.38, though 70% of those measured at 0.2 eV or more had the right sign. The works were compared with those of 62 pairs, mostly from liquid drops on ceramics or glass and then raised by 28% (the median by which the solid metals' calculated surface energies exceed their liquids' measured surface tensions), and were 0.76 J/m² too high on average, most of all on nitrides, SiC and diamond, and their differences were worse than predicting none (1.04 against 0.54 J/m²). The dipole is unchecked. Where two metals' barriers were calculated to differ by 0.65 eV or more, the measured difference was typically a third of that, so a ranking of metals is the calculation's, and may not hold in real contacts. The 25 electron barriers that were calculated at 0.6 eV or less, with 1.5 eV or more for holes, were 0.5 eV too low on average. About a fifth of the library was added after this comparison: most of its magnets, ordered alloys and semimetals, every crystal of over 24 atoms, and those with Pr, Nd or a noble gas. Eleven electron barriers with those metals, seven of them Cr's, were then 0.77 eV off, or 0.43 without Cr on BN, which was 2.2 eV too low. Three more were stopped unfinished.", "properties": {"electron barrier": {"bar": "missed, with an error in a change of substrate of 0.63 eV, against a bar of 0.40 and 1.31 for predicting no change", "least_change_taken_as_resolved": "0.65 eV"}, "hole barrier": {"bar": "missed, with an error in a change of substrate of 0.80 eV, against a bar of 0.40 and 1.71 for predicting no change", "least_change_taken_as_resolved": "0.8 eV"}}, "failed": {"a barrier's change between two metals on one substrate": "an error of 0.44 eV, against a bar of 0.40 and 0.38 for predicting no change", "work of separation": "an error in a change of 1.04 J/m², against a bar of 0.45 and 0.54 for predicting no change"}}, "warnings": ["Nothing tests whether the two crystals would react, or whether this interface could be grown. Other faces, endings or oxygen contents can give very different values."], "caution": "Some of these results are doubtful; see the notes after them.", "substrate": {"formula": "ZnF2", "space_group": "P4_2/mnm", "lattice_lengths_A": [4.683, 4.683, 3.132], "face": "(100)", "cells_in_the_ending": 1, "outer_planes_before_relaxing": "F, Zn at 0.9 Å, F at 1.8 Å, F at 2.3 Å", "hse06_gap_eV": 6.15, "spin_orbit_coupling_included": true, "bare_ionisation_energy_eV": 10.44, "bare_electron_affinity_eV": 4.29}, "film": {"formula": "TaB2", "space_group": "P6/mmm", "lattice_lengths_A": [3.082, 3.082, 3.31], "face": "(10-12)", "cells_in_the_ending": 1, "outer_planes_before_relaxing": "Ta, B at 0.5 Å, B at 0.9 Å, Ta at 1.4 Å", "bare_work_function_eV": 4.08}, "fit": "3 cells of TaB₂(10-12) on 4 of ZnF₂(100), with [10-1-1] along [001], in 58.7 Å² and 168 atoms; the film is strained by +1.3% and −0.3% in the plane and −0.2% along its normal", "values": {"electron_barrier_eV": 0.96, "hole_barrier_eV": 5.19, "work_of_separation_J_per_m2": 1.59, "shortest_distance_across_A": 2.0, "interface_dipole_eV": -1.17}, "standard_errors": {}, "definitions": {"electron_barrier_eV": "The substrate's conduction edge less the Fermi level.", "hole_barrier_eV": "The Fermi level less the substrate's valence edge.", "work_of_separation_J_per_m2": "The energy to part the interface into two relaxed slabs, with the film still strained.", "shortest_distance_across_A": "The shortest distance between an atom of the substrate and one of the film.", "interface_dipole_eV": "How far joining raises the film's levels against the substrate's, from where a common vacuum level puts them."}, "search": ["the learned potential PET-MAD, with D3's dispersion, relaxed 32 placings of 2 pairs of endings, and has a work of separation of 1.69 J/m² for this one", "ZnF₂ ends, before relaxing and in one cell of its face, in F, Zn at 0.9 Å, F at 1.8 Å, F at 2.3 Å", "TaB₂ ends, before relaxing and in one cell of its face, in Ta, B at 0.5 Å, B at 0.9 Å, Ta at 1.4 Å"], "other_endings": ["in the same DFT with TaB₂ ending in B, B at 0.5 Å, Ta at 0.9 Å, B at 1.4 Å, which ranks 0.45 J/m² behind: electron barrier 0.99 eV, hole barrier 5.16 eV, dipole −0.27 eV and work of separation 1.12 J/m²"], "bonding": "shortest distance across 2.00 Å (Ta–F, the film's atom first); contacts within 1.17 times their covalent radii and 0.7 Å of both atoms' shortest: Ta–F 8.5 per nm² at 2.00–2.13 Å, B–Zn 3.4 per nm² at 2.18–2.28 Å, Ta–Zn 1.7 per nm² at 2.68 Å", "structure": {"cell_A": [[6.264, 0.0, 0.0], [0.0, 9.366, 0.0], [0.0, 0.0, 43.2]], "symbols": "F Zn F F Zn F F Zn F F Zn F F Zn F F Zn F F Zn F F Zn F F Zn F F Zn F F Zn F F Zn F F Zn F F Zn F F Zn F F Zn F F Zn F F Zn F F Zn F F Zn F F Zn F F Zn F F Zn F F Zn F F Zn F F Zn F F Zn F F Zn F F Zn F F Zn F F Zn F F Zn F B B Ta B B Ta B B Ta B B Ta B B Ta B B Ta B B Ta B B Ta B B Ta B B Ta B B Ta B B Ta B B Ta B B Ta B B Ta B B Ta B B Ta B B Ta B B Ta B B Ta B B Ta B B Ta B B Ta B B Ta", "substrate_atoms": 96, "positions_from_the_learned_potential_A": [[6.26, 1.72, 6.61], [1.56, 2.31, 7.59], [6.26, 3.37, 8.46], [1.57, 0.97, 9.08], [0.0, 0.01, 9.96], [1.57, 3.75, 10.86], [6.26, 1.41, 11.4], [1.57, 2.34, 12.31], [0.0, 3.26, 13.23], [1.57, 0.92, 13.72], [0.0, 0.0, 14.65], [1.57, 3.76, 15.57], [0.0, 1.42, 16.07], [1.57, 2.34, 16.99], [0.0, 3.26, 17.91], [1.57, 0.92, 18.41], [0.0, 0.0, 19.33], [1.57, 3.76, 20.31], [6.22, 1.36, 20.81], [1.57, 2.26, 21.65], [6.26, 3.24, 22.46], [1.55, 0.75, 23.0], [6.13, 9.22, 24.08], [1.02, 2.48, 24.74], [6.26, 6.41, 6.61], [1.56, 6.99, 7.59], [6.26, 8.05, 8.46], [1.57, 5.66, 9.08], [0.0, 4.69, 9.96], [1.57, 8.43, 10.86], [6.26, 6.09, 11.4], [1.57, 7.02, 12.31], [0.0, 7.95, 13.23], [1.57, 5.61, 13.72], [0.0, 4.68, 14.65], [1.57, 8.44, 15.57], [0.0, 6.1, 16.07], [1.57, 7.02, 16.99], [0.0, 7.95, 17.91], [1.57, 5.61, 18.41], [0.0, 4.68, 19.33], [1.57, 8.47, 20.31], [0.01, 5.94, 21.07], [1.74, 7.27, 21.88], [6.22, 8.0, 22.54], [1.81, 5.56, 23.12], [6.22, 5.11, 23.03], [1.97, 7.81, 24.41], [3.13, 1.72, 6.61], [4.7, 2.31, 7.59], [3.13, 3.37, 8.46], [4.7, 0.97, 9.08], [3.13, 0.01, 9.96], [4.7, 3.75, 10.86], [3.13, 1.41, 11.4], [4.7, 2.34, 12.31], [3.13, 3.26, 13.23], [4.7, 0.92, 13.72], [3.13, 0.0, 14.65], [4.7, 3.76, 15.57], [3.13, 1.42, 16.07], [4.7, 2.34, 16.99], [3.13, 3.26, 17.91], [4.7, 0.92, 18.41], [3.13, 0.0, 19.33], [4.68, 3.81, 20.33], [3.16, 1.41, 20.79], [4.68, 2.3, 21.68], [3.14, 3.11, 22.83], [4.68, 0.96, 23.3], [3.02, 0.35, 24.29], [5.71, 4.27, 24.78], [3.13, 6.41, 6.61], [4.7, 6.99, 7.59], [3.13, 8.05, 8.46], [4.7, 5.66, 9.08], [3.13, 4.69, 9.96], [4.7, 8.43, 10.86], [3.13, 6.09, 11.4], [4.7, 7.02, 12.31], [3.13, 7.95, 13.23], [4.7, 5.61, 13.72], [3.13, 4.68, 14.65], [4.7, 8.44, 15.57], [3.13, 6.1, 16.07], [4.7, 7.02, 16.99], [3.13, 7.95, 17.91], [4.7, 5.61, 18.41], [3.13, 4.68, 19.33], [4.71, 8.41, 20.17], [3.05, 6.18, 20.73], [4.64, 7.07, 21.56], [3.37, 8.2, 22.54], [4.35, 5.57, 23.02], [3.25, 4.47, 24.3], [6.06, 6.64, 24.67], [5.22, 4.16, 36.59], [6.01, 2.6, 36.34], [3.75, 2.6, 35.76], [1.31, 2.6, 35.54], [2.05, 1.04, 35.08], [5.98, 4.16, 34.41], [3.56, 4.16, 33.98], [4.35, 2.6, 33.52], [1.98, 2.6, 33.09], [5.89, 2.6, 32.59], [0.38, 1.04, 32.13], [4.27, 4.16, 31.68], [1.88, 4.16, 31.21], [2.63, 2.6, 30.74], [0.25, 2.6, 30.27], [4.14, 2.6, 29.81], [4.91, 1.03, 29.34], [2.53, 4.17, 28.86], [0.17, 4.17, 28.39], [0.96, 2.6, 27.99], [4.83, 2.58, 27.57], [2.57, 2.6, 26.98], [3.21, 1.02, 26.47], [0.94, 1.07, 26.26], [5.22, 7.28, 36.59], [6.01, 5.72, 36.34], [3.75, 5.72, 35.76], [1.31, 5.72, 35.54], [2.05, 4.16, 35.08], [5.98, 7.28, 34.41], [3.56, 7.28, 33.98], [4.35, 5.72, 33.52], [1.98, 5.72, 33.09], [5.89, 5.72, 32.59], [0.38, 4.16, 32.13], [4.27, 7.28, 31.68], [1.89, 7.28, 31.22], [2.63, 5.72, 30.75], [0.26, 5.72, 30.25], [4.14, 5.72, 29.81], [4.9, 4.16, 29.34], [2.51, 7.27, 28.91], [0.16, 7.28, 28.39], [0.91, 5.74, 27.89], [4.78, 5.74, 27.56], [2.46, 5.74, 26.89], [3.2, 4.16, 26.45], [0.86, 4.03, 26.2], [5.22, 1.03, 36.59], [6.01, 8.84, 36.34], [3.75, 8.84, 35.76], [1.31, 8.84, 35.54], [2.05, 7.28, 35.08], [5.98, 1.04, 34.41], [3.56, 1.04, 33.98], [4.35, 8.84, 33.52], [1.98, 8.84, 33.09], [5.89, 8.84, 32.59], [0.38, 7.28, 32.13], [4.27, 1.04, 31.68], [1.89, 1.04, 31.21], [2.64, 8.84, 30.75], [0.26, 8.84, 30.27], [4.15, 8.84, 29.8], [4.91, 7.29, 29.35], [2.55, 1.03, 28.87], [0.18, 1.03, 28.42], [0.94, 8.83, 27.99], [4.83, 8.84, 27.51], [2.51, 8.83, 26.99], [3.23, 7.28, 26.7], [0.92, 7.38, 26.12]], "relaxed_positions_A": [[6.26, 1.72, 6.61], [1.56, 2.31, 7.59], [6.26, 3.37, 8.46], [1.57, 0.97, 9.08], [0.0, 0.01, 9.96], [1.57, 3.75, 10.86], [6.26, 1.41, 11.4], [1.57, 2.34, 12.31], [0.0, 3.26, 13.23], [1.57, 0.92, 13.72], [0.0, 0.0, 14.65], [1.57, 3.76, 15.57], [0.0, 1.42, 16.07], [1.57, 2.34, 16.99], [0.0, 3.26, 17.91], [1.57, 0.92, 18.41], [0.0, 0.0, 19.33], [1.58, 3.73, 20.25], [6.23, 1.37, 20.77], [1.58, 2.29, 21.66], [6.26, 3.29, 22.41], [1.61, 0.75, 22.91], [6.24, 9.22, 24.04], [0.92, 2.48, 24.73], [6.26, 6.41, 6.61], [1.56, 6.99, 7.59], [6.26, 8.05, 8.46], [1.57, 5.66, 9.08], [0.0, 4.69, 9.96], [1.57, 8.43, 10.86], [6.26, 6.09, 11.4], [1.57, 7.02, 12.31], [0.0, 7.95, 13.23], [1.57, 5.61, 13.72], [0.0, 4.68, 14.65], [1.57, 8.44, 15.57], [0.0, 6.1, 16.07], [1.57, 7.02, 16.99], [0.0, 7.95, 17.91], [1.57, 5.61, 18.41], [0.0, 4.68, 19.33], [1.57, 8.44, 20.25], [-0.01, 5.92, 21.0], [1.78, 7.27, 21.89], [6.26, 8.01, 22.44], [1.79, 5.52, 22.99], [6.21, 5.15, 23.05], [2.05, 7.66, 24.37], [3.13, 1.72, 6.61], [4.7, 2.31, 7.59], [3.13, 3.37, 8.46], [4.7, 0.97, 9.08], [3.13, 0.01, 9.96], [4.7, 3.75, 10.86], [3.13, 1.41, 11.4], [4.7, 2.34, 12.31], [3.13, 3.26, 13.23], [4.7, 0.92, 13.72], [3.13, 0.0, 14.65], [4.7, 3.76, 15.57], [3.13, 1.42, 16.07], [4.7, 2.34, 16.99], [3.13, 3.26, 17.91], [4.7, 0.92, 18.41], [3.13, 0.0, 19.33], [4.67, 3.77, 20.28], [3.17, 1.44, 20.72], [4.68, 2.28, 21.7], [3.15, 3.12, 22.78], [4.7, 0.95, 23.28], [3.02, 0.34, 24.3], [5.72, 4.34, 24.78], [3.13, 6.41, 6.61], [4.7, 6.99, 7.59], [3.13, 8.05, 8.46], [4.7, 5.66, 9.08], [3.13, 4.69, 9.96], [4.7, 8.43, 10.86], [3.13, 6.09, 11.4], [4.7, 7.02, 12.31], [3.13, 7.95, 13.23], [4.7, 5.61, 13.72], [3.13, 4.68, 14.65], [4.7, 8.44, 15.57], [3.13, 6.1, 16.07], [4.7, 7.02, 16.99], [3.13, 7.95, 17.91], [4.7, 5.61, 18.41], [3.13, 4.68, 19.33], [4.72, 8.38, 20.1], [3.07, 6.2, 20.67], [4.67, 7.07, 21.54], [3.39, 8.23, 22.44], [4.34, 5.59, 22.96], [3.23, 4.51, 24.29], [6.05, 6.74, 24.6], [5.17, 4.15, 36.61], [5.95, 2.59, 36.36], [3.7, 2.59, 35.78], [1.25, 2.59, 35.56], [1.99, 1.03, 35.1], [5.92, 4.15, 34.43], [3.51, 4.15, 34.0], [4.3, 2.59, 33.54], [1.93, 2.59, 33.11], [5.83, 2.59, 32.61], [0.33, 1.03, 32.15], [4.21, 4.15, 31.7], [1.84, 4.15, 31.22], [2.59, 2.59, 30.76], [0.22, 2.59, 30.29], [4.12, 2.59, 29.84], [4.86, 1.02, 29.37], [2.49, 4.16, 28.9], [0.14, 4.16, 28.4], [0.92, 2.6, 27.97], [4.79, 2.58, 27.62], [2.56, 2.59, 26.98], [3.21, 1.01, 26.46], [0.94, 1.04, 26.24], [5.17, 7.27, 36.61], [5.95, 5.71, 36.36], [3.7, 5.71, 35.78], [1.25, 5.71, 35.56], [1.99, 4.15, 35.1], [5.92, 7.27, 34.43], [3.51, 7.27, 34.0], [4.3, 5.71, 33.54], [1.93, 5.71, 33.11], [5.83, 5.71, 32.61], [0.33, 4.15, 32.15], [4.21, 7.27, 31.7], [1.84, 7.27, 31.24], [2.59, 5.71, 30.78], [0.21, 5.71, 30.28], [4.1, 5.71, 29.82], [4.86, 4.15, 29.36], [2.47, 7.27, 28.96], [0.13, 7.27, 28.39], [0.87, 5.73, 27.9], [4.76, 5.73, 27.6], [2.46, 5.73, 26.91], [3.18, 4.16, 26.44], [0.88, 4.03, 26.2], [5.17, 1.03, 36.61], [5.95, 8.83, 36.36], [3.7, 8.83, 35.78], [1.25, 8.83, 35.56], [1.99, 7.27, 35.1], [5.92, 1.03, 34.43], [3.51, 1.03, 34.0], [4.3, 8.83, 33.54], [1.93, 8.83, 33.11], [5.83, 8.83, 32.61], [0.33, 7.27, 32.15], [4.21, 1.03, 31.7], [1.84, 1.03, 31.23], [2.59, 8.84, 30.78], [0.21, 8.83, 30.3], [4.11, 8.83, 29.83], [4.86, 7.27, 29.38], [2.5, 1.02, 28.91], [0.14, 1.02, 28.42], [0.9, 8.82, 27.99], [4.79, 8.83, 27.58], [2.5, 8.82, 26.98], [3.21, 7.28, 26.72], [0.94, 7.36, 26.1]], "largest_force_eV_per_A": 0.053}, "notes_on_the_results": {"known_limit": "The crystals have begun to react or mix, which the values include, where atoms have lost at least half of their shortest bonds to their own crystal and are bonded to the other: 1 F of ZnF₂ (from Zn to Ta). Against measurements of liquid metals on crystals with a gap, this method's works of separation did worse than predicting no change. They are those of ideal, clean faces, and can be many times the measured ones, above all on diamond, SiC and nitrides. Where a line on other endings gives only their values, their warnings weren't printed. Such an ending may have a field, charge in its bands, next to no gap or rearranged atoms, as about half of those in a test of junctions did.", "warnings": ["The interface has rearranged, moving an atom of F in ZnF₂ by 2.2 Å. The work includes that, and another search could end elsewhere."]}, "run_times": ["structure search with the learned potential PET-MAD and D3 (168 atoms): 702 s on 16 vCPUs (AMD EPYC).", "r²SCAN+rVV10 potentials and edges of a bulk crystal in our DFT code (6 atoms): 5 s on 16 vCPUs (AMD EPYC).", "HSE06 band edges of a bulk crystal in our DFT code (6 atoms): 7 s on 16 vCPUs (AMD EPYC).", "r²SCAN+rVV10 relaxation of a slab in our DFT code, 5 runs (72 to 168 atoms): 53 to 579 s each on 16 vCPUs (AMD EPYC, Intel Xeon).", "r²SCAN+rVV10 single point of a slab in our DFT code, 5 runs (72 to 168 atoms): 45 to 676 s each on 16 vCPUs (AMD EPYC, Intel Xeon)."]}